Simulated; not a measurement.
{"series": "W clusters on α-cristobalite SiO₂(101) with 4.9 single silanols per nm²", "what_changes": "the number of atoms", "about": "These values are gathered from the members' own records, and the series may have further members that aren't given here. A pair of members is compared in the methods that have both. The methods disagree on it if two put it in opposite orders, each by more than any stated margin, and it's otherwise too close to tell if one is within that margin. Signs are counted likewise. A percentage is null where the mean size is within the margin. Agreement between methods doesn't show that they're right.", "quantities": [{"quantity": "heaped less flat, for the whole cluster (positive if flat is lower), in eV", "methods_and_checks": ["Slab DFT in our DFT code, on the lowest flat and heaped clusters that a search with learned potentials and DFT found. Each semilocal method relaxed those, and any hybrid's or VASP's values are single points. A positive binding is a gain. One that breaks or much stretches a bond of the slab counts as reacted, and is used only where no other was found, or where most clusters react. A cluster is heaped if an atom sits on top of others, or stands over 1.2 Å above one and clearly further from the slab, so an upright one counts. Any other is called flat, and can be tilted, puckered or even three-dimensional. Either may be a saddle. This method missed our own marks against measurements. In r²SCAN+rVV10, dimers' binding on metals had a median error of 47% (0.09 eV; always guessing the measured median gives 34%), too strong in 6 of 14, with the right sign in 10 of 11 changes over 0.1 eV. Lone atoms' binding, nearly all on metals, had a median error of 26% (0.53 eV; always guessing the measured median gives 15%), too strong in 21 of 26, with the right sign in 48 of 62 changes over 0.1 eV. Whether the flat cluster of six is the lower gave the observed wetting in 50 of 59 pairs, and wrongly said 'wets' in 9 and 'does not wet' in 0, while guessing that metals alone are wetted gets 50. No nitride, silica or passivated face was among these. The search can miss a form's lowest cluster, and the slab, its mesh or a sheet's cell can be too small. A search of twice the effort from another seed, on 25 random pairs whose surface mostly stays intact, ended over 0.1 eV lower for 8 of 129 structures and as much higher for 1 (by at most 1.2 eV, or 11% of that one's binding against free atoms). It found 6 forms that the first hadn't, and missed 3. With a denser mesh (and a metal one layer thicker) or a wider sheet, the binding per atom of 12 clusters of four against free atoms moved by at most 0.09 eV (2%). Heaped less flat moved by at most 0.11 eV (10% of its mean size), but for one case whose new search missed the lowest heap, by 2.0 eV."], "members": [{"member": "2 atoms", "note": "A reacted structure lies 2.1 eV lower in r²SCAN+rVV10. In PBEsol and rev-vdW-DF2 a structure is from another search. Its own record lists doubts.", "r²SCAN+rVV10": -0.23, "rev-vdW-DF2": -0.14, "HSE06+D3(BJ)": -0.26}, {"member": "3 atoms", "note": "Its flat form's atoms differ in height by 1.2 Å, so that form isn't a level layer. A reacted structure lies 4.4 eV lower in r²SCAN+rVV10. In PBEsol and rev-vdW-DF2 a structure is from another search. Its own record lists doubts.", "r²SCAN+rVV10": -0.11, "PBEsol": -0.44, "rev-vdW-DF2": -0.39}, {"member": "4 atoms", "note": "A reacted structure lies 2.6 eV lower in r²SCAN+rVV10. In PBEsol and rev-vdW-DF2 a structure is from another search. Its own record lists doubts.", "r²SCAN+rVV10": 0.24, "PBEsol": 0.32, "HSE06+D3(BJ)": 0.28}], "agreement": {"margin": 0.05, "all methods": {"on_each_member's_sign": {"agree": 3, "disagree": 0}, "on_each_pair's_order": {"agree": 2, "disagree": 1}}, "rev-vdW-DF2 against r²SCAN+rVV10": {"on_each_member's_sign": {"agree": 2, "disagree": 0}, "on_each_pair's_order": {"agree": 0, "disagree": 1}, "mean_difference": -0.095, "mean_absolute_difference_as_percent_of_the_mean_size": 108.8, "mean_absolute_difference_in_changes_between_members_as_percent_of_their_mean_size": 308.3}, "HSE06+D3(BJ) against r²SCAN+rVV10": {"on_each_member's_sign": {"agree": 2, "disagree": 0}, "on_each_pair's_order": {"agree": 1, "disagree": 0}, "mean_difference": 0.005, "mean_absolute_difference_as_percent_of_the_mean_size": 14.9, "mean_absolute_difference_in_changes_between_members_as_percent_of_their_mean_size": 14.9}, "PBEsol against r²SCAN+rVV10": {"on_each_member's_sign": {"agree": 2, "disagree": 0}, "on_each_pair's_order": {"agree": 1, "disagree": 0}, "mean_difference": -0.125, "mean_absolute_difference_as_percent_of_the_mean_size": 117.1, "mean_absolute_difference_in_changes_between_members_as_percent_of_their_mean_size": 117.1}}}, {"quantity": "binding of the last atom, against a lone adatom, in eV", "methods_and_checks": ["Slab DFT in our DFT code, on the lowest flat and heaped clusters that a search with learned potentials and DFT found. Each semilocal method relaxed those, and any hybrid's or VASP's values are single points. A positive binding is a gain. One that breaks or much stretches a bond of the slab counts as reacted, and is used only where no other was found, or where most clusters react. A cluster is heaped if an atom sits on top of others, or stands over 1.2 Å above one and clearly further from the slab, so an upright one counts. Any other is called flat, and can be tilted, puckered or even three-dimensional. Either may be a saddle. This method missed our own marks against measurements. In r²SCAN+rVV10, dimers' binding on metals had a median error of 47% (0.09 eV; always guessing the measured median gives 34%), too strong in 6 of 14, with the right sign in 10 of 11 changes over 0.1 eV. Lone atoms' binding, nearly all on metals, had a median error of 26% (0.53 eV; always guessing the measured median gives 15%), too strong in 21 of 26, with the right sign in 48 of 62 changes over 0.1 eV. Whether the flat cluster of six is the lower gave the observed wetting in 50 of 59 pairs, and wrongly said 'wets' in 9 and 'does not wet' in 0, while guessing that metals alone are wetted gets 50. No nitride, silica or passivated face was among these. The search can miss a form's lowest cluster, and the slab, its mesh or a sheet's cell can be too small. A search of twice the effort from another seed, on 25 random pairs whose surface mostly stays intact, ended over 0.1 eV lower for 8 of 129 structures and as much higher for 1 (by at most 1.2 eV, or 11% of that one's binding against free atoms). It found 6 forms that the first hadn't, and missed 3. With a denser mesh (and a metal one layer thicker) or a wider sheet, the binding per atom of 12 clusters of four against free atoms moved by at most 0.09 eV (2%). Heaped less flat moved by at most 0.11 eV (10% of its mean size), but for one case whose new search missed the lowest heap, by 2.0 eV."], "members": [{"member": "2 atoms", "note": "A reacted structure lies 2.1 eV lower in r²SCAN+rVV10. In PBEsol and rev-vdW-DF2 a structure is from another search. Its own record lists doubts.", "r²SCAN+rVV10": 4.11, "rev-vdW-DF2": 5.21, "HSE06+D3(BJ)": 3.93}, {"member": "3 atoms", "note": "Its flat form's atoms differ in height by 1.2 Å, so that form isn't a level layer. A reacted structure lies 4.4 eV lower in r²SCAN+rVV10. In PBEsol and rev-vdW-DF2 a structure is from another search. Its own record lists doubts.", "r²SCAN+rVV10": 4.35, "rev-vdW-DF2": 5.33}, {"member": "4 atoms", "note": "A reacted structure lies 2.6 eV lower in r²SCAN+rVV10. In PBEsol and rev-vdW-DF2 a structure is from another search. Its own record lists doubts.", "r²SCAN+rVV10": 5.43}, {"member": "5 atoms", "note": "A reacted structure lies 3.7 eV lower in r²SCAN+rVV10. In PBEsol and rev-vdW-DF2 a structure is from another search. Its own record lists doubts.", "r²SCAN+rVV10": 6.18}, {"member": "6 atoms", "note": "A reacted structure lies 4.2 eV lower in r²SCAN+rVV10. In PBEsol and rev-vdW-DF2 a structure is from another search. Its own record lists doubts.", "r²SCAN+rVV10": 5.53, "rev-vdW-DF2": 6.13}], "agreement": {"margin": 0.05, "all methods": {"on_each_member's_sign": {"agree": 3, "disagree": 0}, "on_each_pair's_order": {"agree": 3, "disagree": 0}}, "rev-vdW-DF2 against r²SCAN+rVV10": {"on_each_member's_sign": {"agree": 3, "disagree": 0}, "on_each_pair's_order": {"agree": 3, "disagree": 0}, "mean_difference": 0.893, "mean_absolute_difference_as_percent_of_the_mean_size": 19.2, "mean_absolute_difference_in_changes_between_members_as_percent_of_their_mean_size": 35.2}}}, {"quantity": "energy per atom over the bulk metal, in eV", "methods_and_checks": ["Slab DFT in our DFT code, on the lowest flat and heaped clusters that a search with learned potentials and DFT found. Each semilocal method relaxed those, and any hybrid's or VASP's values are single points. A positive binding is a gain. One that breaks or much stretches a bond of the slab counts as reacted, and is used only where no other was found, or where most clusters react. A cluster is heaped if an atom sits on top of others, or stands over 1.2 Å above one and clearly further from the slab, so an upright one counts. Any other is called flat, and can be tilted, puckered or even three-dimensional. Either may be a saddle. This method missed our own marks against measurements. In r²SCAN+rVV10, dimers' binding on metals had a median error of 47% (0.09 eV; always guessing the measured median gives 34%), too strong in 6 of 14, with the right sign in 10 of 11 changes over 0.1 eV. Lone atoms' binding, nearly all on metals, had a median error of 26% (0.53 eV; always guessing the measured median gives 15%), too strong in 21 of 26, with the right sign in 48 of 62 changes over 0.1 eV. Whether the flat cluster of six is the lower gave the observed wetting in 50 of 59 pairs, and wrongly said 'wets' in 9 and 'does not wet' in 0, while guessing that metals alone are wetted gets 50. No nitride, silica or passivated face was among these. The search can miss a form's lowest cluster, and the slab, its mesh or a sheet's cell can be too small. A search of twice the effort from another seed, on 25 random pairs whose surface mostly stays intact, ended over 0.1 eV lower for 8 of 129 structures and as much higher for 1 (by at most 1.2 eV, or 11% of that one's binding against free atoms). It found 6 forms that the first hadn't, and missed 3. With a denser mesh (and a metal one layer thicker) or a wider sheet, the binding per atom of 12 clusters of four against free atoms moved by at most 0.09 eV (2%). Heaped less flat moved by at most 0.11 eV (10% of its mean size), but for one case whose new search missed the lowest heap, by 2.0 eV."], "members": [{"member": "2 atoms", "note": "A reacted structure lies 2.1 eV lower in r²SCAN+rVV10. In PBEsol and rev-vdW-DF2 a structure is from another search. Its own record lists doubts.", "r²SCAN+rVV10": 5.81, "rev-vdW-DF2": 5.53}, {"member": "3 atoms", "note": "Its flat form's atoms differ in height by 1.2 Å, so that form isn't a level layer. A reacted structure lies 4.4 eV lower in r²SCAN+rVV10. In PBEsol and rev-vdW-DF2 a structure is from another search. Its own record lists doubts.", "r²SCAN+rVV10": 5.05, "PBEsol": 4.88, "rev-vdW-DF2": 4.62}, {"member": "4 atoms", "note": "A reacted structure lies 2.6 eV lower in r²SCAN+rVV10. In PBEsol and rev-vdW-DF2 a structure is from another search. Its own record lists doubts.", "r²SCAN+rVV10": 4.39, "PBEsol": 4.29}, {"member": "5 atoms", "note": "A reacted structure lies 3.7 eV lower in r²SCAN+rVV10. In PBEsol and rev-vdW-DF2 a structure is from another search. Its own record lists doubts.", "r²SCAN+rVV10": 3.85, "rev-vdW-DF2": 3.57}, {"member": "6 atoms", "note": "A reacted structure lies 4.2 eV lower in r²SCAN+rVV10. In PBEsol and rev-vdW-DF2 a structure is from another search. Its own record lists doubts.", "r²SCAN+rVV10": 3.6, "PBEsol": 3.44, "rev-vdW-DF2": 3.31}], "agreement": {"margin": 0.04, "all methods": {"on_each_member's_sign": {"agree": 5, "disagree": 0}, "on_each_pair's_order": {"agree": 8, "disagree": 0}}, "rev-vdW-DF2 against r²SCAN+rVV10": {"on_each_member's_sign": {"agree": 4, "disagree": 0}, "on_each_pair's_order": {"agree": 6, "disagree": 0}, "mean_difference": -0.32, "mean_absolute_difference_as_percent_of_the_mean_size": 7.0, "mean_absolute_difference_in_changes_between_members_as_percent_of_their_mean_size": 5.9}, "PBEsol against r²SCAN+rVV10": {"on_each_member's_sign": {"agree": 3, "disagree": 0}, "on_each_pair's_order": {"agree": 3, "disagree": 0}, "mean_difference": -0.143, "mean_absolute_difference_as_percent_of_the_mean_size": 3.3, "mean_absolute_difference_in_changes_between_members_as_percent_of_their_mean_size": 4.8}}}]}